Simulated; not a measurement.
{"formula": "Ti5FeIr6", "space_group": "Immm", "property": "magnetic ground state among collinear orders", "method": {"name": "r²SCAN", "program": "dft", "known_error": "On metals of V to Ni other than oxides and halides in our tests, it told rightly whether a magnet has a net moment or is an antiferromagnet in 82 of 96, made strong magnets' net moments 14% too large on average, and gave moments to 13 of 22 that have no magnetic order. Its competing phases and elements may have used any of our builds. Put on one zero, their energies agreed within 0.13 meV per atom in nine of ten, but about one magnetic run in fifty ended in another state."}, "notes": ["The moments are spins alone, and a site's is that within a sphere whose radius is about 0.4 of its atom's shortest bond.", "A label such as Ti2 counts that element's sites, in the structure's order.", "The values with spin–orbit coupling rest on a further run, with no atom moved and the spins started along c. All the others leave it out.", "Moments that are too large can reverse the polarisation's sign, as they do in iron.", "In our tests r²SCAN made most magnetic metals' net moments too large, a few by over half. A weak moment can be several times too large, and even a large one may not be real."], "caution": "Some of these results are doubtful; see the notes after them.", "values": {"magnetic_order": "ferromagnetic", "kind_of_order_is_decided_in_this_method": false, "net_moment_μB_per_formula_unit": 2.01, "magnetisation_T": 0.13, "site_moments_μB": {"Ti2": -0.31, "Ti3": -0.13, "Fe": 2.96, "Ir1": 0.11, "Ir2": 0.05}, "spin_polarisation_at_fermi_level_percent": -4, "with_spin_orbit": {"sizes_of_spin_moments_μB": {"Ti": {"from": 0.01, "to": 0.31}, "Fe": 2.94}, "net_spin_moment_μB_per_formula_unit": 1.95}, "without_it_on_the_same_k_points": {"sizes_of_spin_moments_μB": {"Ti": {"from": 0.02, "to": 0.32}, "Fe": 2.94}, "net_spin_moment_μB_per_formula_unit": 1.91}, "list_of_orders": [{"order": "parallel spins", "energy_meV_per_magnetic_atom": 0}, {"order": "spins opposed in none of the Fe–Fe pairs at 4.14 Å, none at 6.92 Å and all at 7.34 Å", "energy_meV_per_magnetic_atom": 4.1}, {"order": "spins opposed in none of the Fe–Fe pairs at 4.14 Å, all at 6.92 Å and half at 7.34 Å", "energy_meV_per_magnetic_atom": 36}, {"order": "spins opposed in none of the Fe–Fe pairs at 4.14 Å, half at 6.92 Å and 3/4 at 7.34 Å", "energy_meV_per_magnetic_atom": 42}, {"order": "spins opposed in all of the Fe–Fe pairs at 4.14 Å, none at 6.92 Å and half at 7.34 Å", "energy_meV_per_magnetic_atom": 104}]}, "structure": {"cell": {"a": 4.137, "b": 6.918, "c": 12.262}, "sites": [["Ti", "2a", 0, 0, 0], ["Ti", "4i", 0, 0, 0.3576], ["Ti", "4j", 0.5, 0, 0.1816], ["Fe", "2d", 0.5, 0, 0.5], ["Ir", "4h", 0, 0.2783, 0.5], ["Ir", "8l", 0, 0.2345, 0.1676]], "relaxed_in": "r²SCAN", "starting_structure": "a guess, made by putting other elements into another crystal's structure, and relaxing or resizing it with learned potentials"}, "ground_state": {"method": "r²SCAN", "program": "dft", "energy_above_hull_meV_per_atom": 0}, "notes_on_the_results": {"notes": ["By their coarse meshes of k-points, the list's energies can be several meV off.", "The polarisation is averaged over about 0.1 eV, and is negative since it favours the minority spin.", "The magnetic order is undecided, since the lowest states are too close to rank with confidence. One of them has opposed spins and no net moment, and the values are for another. The opposed moments on Ti are too small to count in the order's name, and over 0.5 μB they would make it ferrimagnetic.", "This is the lowest state found from eight collinear starts. The list's distances and energies, per Fe, are from rougher runs with fewer k-points, on the structure relaxed from parallel spins. With the full k-points, and relaxed only where that promised a gain, the best other state lies 2.8 meV per Fe higher. The list leaves out further states, from +127 up."]}}